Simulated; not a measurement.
{"formula": "SrSnF6", "space_group": "R-3", "property": "elastic stiffness", "method": {"name": "r²SCAN, from the stresses under strains of about 1% with the atoms relaxed, at 0 K", "program": "dft", "known_error": "In our tests of r²SCAN on semiconductors and insulators without moments, the bulk modulus was typically 6% from the measured one (167 crystals), and the shear modulus 4%, mostly too high (57)."}, "notes": ["The constants are the independent ones, in Voigt's notation, with x along a and y in the plane of a and b.", "The first three moduli are a polycrystal's, as Hill's means of Reuss's and Voigt's bounds, and they give the sound speeds and the Debye temperature. The hydrostatic bulk modulus is a single crystal's, in the limit of zero pressure. The minimum conductivity is Cahill's estimate of what vibrations alone would carry in the same solid fully disordered, at high temperature, and isn't the crystal's.", "An elastically stable crystal can still have unstable vibrations.", "The values leave out spin–orbit coupling.", "The remaining notes are on the crystal's structure and ground state.", "The gap of a halide in r²SCAN is typically 25 to 35% too narrow, by our tests."], "caution": "Some of these results are doubtful; see the notes after them.", "values": {"bulk_modulus_GPa": 3.4, "shear_modulus_GPa": 8.1, "young_modulus_GPa": 13.5, "poisson_ratio": -0.16, "elastically_stable": true, "elastic_constants_GPa": {"C11": 14.2, "C12": -10.1, "C13": 3.9, "C33": 20.6, "C44": 14.0, "C14": -8.2, "C15": -2.5}, "density_g_per_cm3": 3.33, "hydrostatic_bulk_modulus_GPa": 1.9, "bulk_modulus_bounds_GPa": [1.9, 4.9], "shear_modulus_bounds_GPa": [4.7, 11.4], "universal_anisotropy_index": 8.9, "bulk_over_shear_modulus": 0.42, "young_moduli_along_x_y_z_GPa": [4.4, 4.4, 13.2], "linear_compressibilities_along_x_y_z_per_TPa": [309, 309, -68.5], "longitudinal_sound_speed_km_per_s": 2.06, "transverse_sound_speed_km_per_s": 1.55, "mean_sound_speed_km_per_s": 1.67, "debye_temperature_K": 183, "minimum_lattice_thermal_conductivity_W_per_m_K": 0.39}, "structure": {"cell": {"a": 6.03, "c": 15.206}, "sites": [["Sr", "3a", 0, 0, 0], ["Sn", "3b", 0, 0, 0.5], ["F", "18f", 0.0353, 0.4504, 0.2416]], "relaxed_in": "r²SCAN", "starting_structure": "a guess, made by putting other elements into another crystal's structure, and relaxing or resizing it with learned potentials"}, "ground_state": {"method": "r²SCAN", "program": "dft", "energy_above_hull_meV_per_atom": 16, "magnetic_order": "none"}, "notes_on_the_results": {"notes": ["The crystal is so anisotropic that its polycrystal's moduli are only a rough guide.", "The remaining notes are on the crystal's structure and ground state.", "The crystal lies 16 meV per atom above another structure of this formula, one from our own calculations in space group P4_2/m."]}, "run_times": {"this_property": ["r²SCAN relaxation in a fixed cell for the elastic constants, 4 runs (8 atoms, 5×5×5 k-mesh, 5 steps): 8 to 20 s each on 16 vCPUs, summing to 46 s.", "r²SCAN relaxation in a fixed cell for the elastic constants (8 atoms, 5×5×5 k-mesh, 1 step): 14 s on 4 vCPUs (Intel Xeon).", "Together these used 13 vCPU-minutes."]}}